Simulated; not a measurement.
{"series": "Diffusion of As along grain boundaries of Mo (bcc)", "what_changes": "the boundary", "about": "These values are gathered from the members' own records, and the series may have further members that aren't given here. A pair of members is compared in the methods that have both. The methods disagree on it if two put it in opposite orders, each by more than any stated margin, and it's otherwise too close to tell if one is within that margin. Signs are counted likewise. A percentage is null where the mean size is within the margin. Agreement between methods doesn't show that they're right.", "quantities": [{"quantity": "activation energy in the easiest direction, in eV", "methods_and_checks": ["r²SCAN forms and saddles in the DFT code, from a learned potential's search, with the other methods as single points on those structures, scaled to their own lattices. They're at 0 K, with one defect in a small periodic cell. Each activation energy counts from the lowest state in its own cell, so a boundary that binds the mover can have a higher one than the crystal and still carry more. H, B, C, N and O were made to travel only as interstitials. This sort missed its lab check, of activation energies in metals. Differences between guests in one metal were off by 0.41 eV, or 148% of their measured size. Differences between metals' self-diffusion were off by 0.50 eV, or 54% of their measured size. Most guests' measurements are of the triple product, which includes segregation, and were compared with the route's top over the guest in the perfect crystal. The median of three of our higher-energy boundaries stood for a polycrystal. Each was taken in its easiest direction, though a real polycrystal needs the harder ones too."], "members": [{"member": "Σ3 (112)[1-10] symmetric tilt boundary", "r²SCAN": 3.75, "PBEsol": 3.63, "RPBE": 3.38}, {"member": "Σ5 (310)[001] symmetric tilt boundary", "r²SCAN": 2.08, "PBEsol": 1.85, "RPBE": 1.8}, {"member": "Σ3 (111)[1-10] symmetric tilt boundary", "r²SCAN": 1.7, "PBEsol": 1.72, "RPBE": 1.55}, {"member": "Σ9 (114)[1-10] symmetric tilt boundary", "r²SCAN": 2.03, "PBEsol": 2.0, "RPBE": 1.83}, {"member": "Σ5 (210)[001] symmetric tilt boundary", "note": "For As in place of Mo, with one Mo vacancy, at the boundary: its highest hop along [001] moves 7 atoms at once, by 8.8 Å in all, in a cell only 7.0 Å wide, so its barrier may depend on that width.", "r²SCAN": 2.46, "PBEsol": 2.46, "RPBE": 2.26}], "agreement": {"margin": 0.05, "all methods": {"on_each_member's_sign": {"agree": 5, "disagree": 0}, "on_each_pair's_order": {"agree": 9, "disagree": 0, "too_close_to_tell": 1}}, "PBEsol against r²SCAN": {"on_each_member's_sign": {"agree": 5, "disagree": 0}, "on_each_pair's_order": {"agree": 9, "disagree": 0, "too_close_to_tell": 1}, "mean_difference": -0.072, "mean_absolute_difference_as_percent_of_the_mean_size": 3.3, "mean_absolute_difference_in_changes_between_members_as_percent_of_their_mean_size": 13.7}, "RPBE against r²SCAN": {"on_each_member's_sign": {"agree": 5, "disagree": 0}, "on_each_pair's_order": {"agree": 9, "disagree": 0, "too_close_to_tell": 1}, "mean_difference": -0.24, "mean_absolute_difference_as_percent_of_the_mean_size": 10.0, "mean_absolute_difference_in_changes_between_members_as_percent_of_their_mean_size": 11.5}}}, {"quantity": "segregation energy of the lowest state, in eV (negative where it's bound)", "methods_and_checks": ["r²SCAN forms and saddles in the DFT code, from a learned potential's search, with the other methods as single points on those structures, scaled to their own lattices. They're at 0 K, with one defect in a small periodic cell. Each activation energy counts from the lowest state in its own cell, so a boundary that binds the mover can have a higher one than the crystal and still carry more. H, B, C, N and O were made to travel only as interstitials. This sort missed its lab check, of activation energies in metals. Differences between guests in one metal were off by 0.41 eV, or 148% of their measured size. Differences between metals' self-diffusion were off by 0.50 eV, or 54% of their measured size. Most guests' measurements are of the triple product, which includes segregation, and were compared with the route's top over the guest in the perfect crystal. The median of three of our higher-energy boundaries stood for a polycrystal. Each was taken in its easiest direction, though a real polycrystal needs the harder ones too."], "members": [{"member": "Σ3 (112)[1-10] symmetric tilt boundary", "r²SCAN": -0.41, "PBEsol": -0.35, "RPBE": -0.37}, {"member": "Σ5 (310)[001] symmetric tilt boundary", "r²SCAN": -1.01, "PBEsol": -0.88, "RPBE": -0.91}, {"member": "Σ3 (111)[1-10] symmetric tilt boundary", "r²SCAN": -1.29, "PBEsol": -1.09, "RPBE": -1.11}, {"member": "Σ9 (114)[1-10] symmetric tilt boundary", "r²SCAN": -1.6, "PBEsol": -1.45, "RPBE": -1.41}, {"member": "Σ5 (210)[001] symmetric tilt boundary", "note": "For As in place of Mo, with one Mo vacancy, at the boundary: its highest hop along [001] moves 7 atoms at once, by 8.8 Å in all, in a cell only 7.0 Å wide, so its barrier may depend on that width.", "r²SCAN": -1.62, "PBEsol": -1.48, "RPBE": -1.51}], "agreement": {"margin": 0.05, "all methods": {"on_each_member's_sign": {"agree": 5, "disagree": 0}, "on_each_pair's_order": {"agree": 9, "disagree": 0, "too_close_to_tell": 1}}, "PBEsol against r²SCAN": {"on_each_member's_sign": {"agree": 5, "disagree": 0}, "on_each_pair's_order": {"agree": 9, "disagree": 0, "too_close_to_tell": 1}, "mean_difference": 0.136, "mean_absolute_difference_as_percent_of_the_mean_size": 11.5, "mean_absolute_difference_in_changes_between_members_as_percent_of_their_mean_size": 10.0}, "RPBE against r²SCAN": {"on_each_member's_sign": {"agree": 5, "disagree": 0}, "on_each_pair's_order": {"agree": 9, "disagree": 0, "too_close_to_tell": 1}, "mean_difference": 0.124, "mean_absolute_difference_as_percent_of_the_mean_size": 10.5, "mean_absolute_difference_in_changes_between_members_as_percent_of_their_mean_size": 12.6}}}, {"quantity": "activation energy in the easiest direction less the perfect crystal's, in eV", "methods_and_checks": ["r²SCAN forms and saddles in the DFT code, from a learned potential's search, with the other methods as single points on those structures, scaled to their own lattices. They're at 0 K, with one defect in a small periodic cell. Each activation energy counts from the lowest state in its own cell, so a boundary that binds the mover can have a higher one than the crystal and still carry more. H, B, C, N and O were made to travel only as interstitials. This sort missed its lab check, of activation energies in metals. Differences between guests in one metal were off by 0.41 eV, or 148% of their measured size. Differences between metals' self-diffusion were off by 0.50 eV, or 54% of their measured size. Most guests' measurements are of the triple product, which includes segregation, and were compared with the route's top over the guest in the perfect crystal. The median of three of our higher-energy boundaries stood for a polycrystal. Each was taken in its easiest direction, though a real polycrystal needs the harder ones too."], "members": [{"member": "Σ3 (112)[1-10] symmetric tilt boundary", "r²SCAN": -0.33, "PBEsol": -0.3, "RPBE": -0.28}, {"member": "Σ5 (310)[001] symmetric tilt boundary", "r²SCAN": -2.0, "PBEsol": -2.08, "RPBE": -1.85}, {"member": "Σ3 (111)[1-10] symmetric tilt boundary", "r²SCAN": -2.38, "PBEsol": -2.21, "RPBE": -2.1}, {"member": "Σ9 (114)[1-10] symmetric tilt boundary", "r²SCAN": -2.05, "PBEsol": -1.93, "RPBE": -1.82}, {"member": "Σ5 (210)[001] symmetric tilt boundary", "note": "For As in place of Mo, with one Mo vacancy, at the boundary: its highest hop along [001] moves 7 atoms at once, by 8.8 Å in all, in a cell only 7.0 Å wide, so its barrier may depend on that width.", "r²SCAN": -1.62, "PBEsol": -1.47, "RPBE": -1.39}], "agreement": {"margin": 0.05, "all methods": {"on_each_member's_sign": {"agree": 5, "disagree": 0}, "on_each_pair's_order": {"agree": 9, "disagree": 0, "too_close_to_tell": 1}}, "PBEsol against r²SCAN": {"on_each_member's_sign": {"agree": 5, "disagree": 0}, "on_each_pair's_order": {"agree": 9, "disagree": 0, "too_close_to_tell": 1}, "mean_difference": 0.078, "mean_absolute_difference_as_percent_of_the_mean_size": 6.6, "mean_absolute_difference_in_changes_between_members_as_percent_of_their_mean_size": 13.7}, "RPBE against r²SCAN": {"on_each_member's_sign": {"agree": 5, "disagree": 0}, "on_each_pair's_order": {"agree": 9, "disagree": 0, "too_close_to_tell": 1}, "mean_difference": 0.188, "mean_absolute_difference_as_percent_of_the_mean_size": 11.2, "mean_absolute_difference_in_changes_between_members_as_percent_of_their_mean_size": 11.9}}}, {"quantity": "activation energy of that mover's dilute flux in the easiest direction less the perfect crystal's, in eV (with the segregation energy counted)", "methods_and_checks": ["r²SCAN forms and saddles in the DFT code, from a learned potential's search, with the other methods as single points on those structures, scaled to their own lattices. They're at 0 K, with one defect in a small periodic cell. Each activation energy counts from the lowest state in its own cell, so a boundary that binds the mover can have a higher one than the crystal and still carry more. H, B, C, N and O were made to travel only as interstitials. This sort missed its lab check, of activation energies in metals. Differences between guests in one metal were off by 0.41 eV, or 148% of their measured size. Differences between metals' self-diffusion were off by 0.50 eV, or 54% of their measured size. Most guests' measurements are of the triple product, which includes segregation, and were compared with the route's top over the guest in the perfect crystal. The median of three of our higher-energy boundaries stood for a polycrystal. Each was taken in its easiest direction, though a real polycrystal needs the harder ones too."], "members": [{"member": "Σ3 (112)[1-10] symmetric tilt boundary", "r²SCAN": -0.74, "PBEsol": -0.65, "RPBE": -0.65}, {"member": "Σ5 (310)[001] symmetric tilt boundary", "r²SCAN": -3.01, "PBEsol": -2.96, "RPBE": -2.76}, {"member": "Σ3 (111)[1-10] symmetric tilt boundary", "r²SCAN": -3.67, "PBEsol": -3.3, "RPBE": -3.21}, {"member": "Σ9 (114)[1-10] symmetric tilt boundary", "r²SCAN": -3.65, "PBEsol": -3.39, "RPBE": -3.23}, {"member": "Σ5 (210)[001] symmetric tilt boundary", "note": "For As in place of Mo, with one Mo vacancy, at the boundary: its highest hop along [001] moves 7 atoms at once, by 8.8 Å in all, in a cell only 7.0 Å wide, so its barrier may depend on that width.", "r²SCAN": -3.24, "PBEsol": -2.95, "RPBE": -2.9}], "agreement": {"margin": 0.05, "all methods": {"on_each_member's_sign": {"agree": 5, "disagree": 0}, "on_each_pair's_order": {"agree": 8, "disagree": 0, "too_close_to_tell": 2}}, "PBEsol against r²SCAN": {"on_each_member's_sign": {"agree": 5, "disagree": 0}, "on_each_pair's_order": {"agree": 8, "disagree": 0, "too_close_to_tell": 2}, "mean_difference": 0.212, "mean_absolute_difference_as_percent_of_the_mean_size": 7.4, "mean_absolute_difference_in_changes_between_members_as_percent_of_their_mean_size": 12.9}, "RPBE against r²SCAN": {"on_each_member's_sign": {"agree": 5, "disagree": 0}, "on_each_pair's_order": {"agree": 9, "disagree": 0, "too_close_to_tell": 1}, "mean_difference": 0.312, "mean_absolute_difference_as_percent_of_the_mean_size": 10.9, "mean_absolute_difference_in_changes_between_members_as_percent_of_their_mean_size": 14.0}}}]}